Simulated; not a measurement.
{"series": "The cleavage of 2H-MoS2", "what_changes": "the plane", "about": "These values are gathered from the members' own records, and the series may have further members that aren't given here. A pair of members is compared in the methods that have both. The methods disagree on it if two put it in opposite orders, each by more than any stated margin, and it's otherwise too close to tell if one is within that margin. Signs are counted likewise. A percentage is null where the mean size is within the margin. Agreement between methods doesn't show that they're right.", "quantities": [{"quantity": "the lowest relaxed work of separation, in J/m²", "methods_and_checks": ["The work of separation is the energy to part the crystal at a cut, per unit area, and so is the sum of the two new faces' energies. The rigid one moves the two sides apart with no atom relaxed, and the traction is its slope with the opening. r²SCAN+rVV10 relaxed a member in VASP 6.6.1 (a patched build), and any other functional is a single point on its structures, strained to its own lattice but for HSE06 and r²SCAN+rVV10. On the cases calculated so far, the main method missed its check against published measurements, most of them taken from abstracts or at second hand: Griffith's toughness was off by 31% (0.18 MPa√m) at the median of 37 measured planes of brittle crystals, and too low in 25, and the order was right in 92% of the pairs whose measurements differ by over 30%. The plane of lowest toughness was one that is seen to cleave most readily in 36 of 47 crystals. "], "members": [{"member": "(0 0 0 1)", "r2SCAN+rVV10": 0.396}, {"member": "(1 0 -1 0)", "note": "From either of two starts, a single point for rev-vdW-DF2's value kept under half the moments of the state that it repeats, so it may be another magnetic state's. From either of two starts, a single point for optB88-vdW's value kept under half the moments of the state that it repeats, so it may be another magnetic state's. optB88-vdW gave no result in the wider cell. Its run crashed, or ran out of time or memory.", "r2SCAN+rVV10": 2.9, "rev-vdW-DF2": 2.87}]}, {"quantity": "the rigid work of separation, in J/m²", "methods_and_checks": ["The work of separation is the energy to part the crystal at a cut, per unit area, and so is the sum of the two new faces' energies. The rigid one moves the two sides apart with no atom relaxed, and the traction is its slope with the opening. r²SCAN+rVV10 relaxed a member in VASP 6.6.1 (a patched build), and any other functional is a single point on its structures, strained to its own lattice but for HSE06 and r²SCAN+rVV10. On the cases calculated so far, the main method missed its check against published measurements, most of them taken from abstracts or at second hand: Griffith's toughness was off by 31% (0.18 MPa√m) at the median of 37 measured planes of brittle crystals, and too low in 25, and the order was right in 92% of the pairs whose measurements differ by over 30%. The plane of lowest toughness was one that is seen to cleave most readily in 36 of 47 crystals. "], "members": [{"member": "(0 0 0 1)", "r2SCAN+rVV10": 0.396}, {"member": "(1 0 -1 0)", "note": "From either of two starts, a single point for rev-vdW-DF2's value kept under half the moments of the state that it repeats, so it may be another magnetic state's. From either of two starts, a single point for optB88-vdW's value kept under half the moments of the state that it repeats, so it may be another magnetic state's. optB88-vdW gave no result in the wider cell. Its run crashed, or ran out of time or memory.", "r2SCAN+rVV10": 4.25, "rev-vdW-DF2": 4.07, "optB88-vdW": 3.95}]}, {"quantity": "the peak of the rigid traction, in GPa", "methods_and_checks": ["The work of separation is the energy to part the crystal at a cut, per unit area, and so is the sum of the two new faces' energies. The rigid one moves the two sides apart with no atom relaxed, and the traction is its slope with the opening. r²SCAN+rVV10 relaxed a member in VASP 6.6.1 (a patched build), and any other functional is a single point on its structures, strained to its own lattice but for HSE06 and r²SCAN+rVV10. On the cases calculated so far, the main method missed its check against published measurements, most of them taken from abstracts or at second hand: Griffith's toughness was off by 31% (0.18 MPa√m) at the median of 37 measured planes of brittle crystals, and too low in 25, and the order was right in 92% of the pairs whose measurements differ by over 30%. The plane of lowest toughness was one that is seen to cleave most readily in 36 of 47 crystals. "], "members": [{"member": "(0 0 0 1)", "r2SCAN+rVV10": 1.85}, {"member": "(1 0 -1 0)", "note": "From either of two starts, a single point for rev-vdW-DF2's value kept under half the moments of the state that it repeats, so it may be another magnetic state's. From either of two starts, a single point for optB88-vdW's value kept under half the moments of the state that it repeats, so it may be another magnetic state's. optB88-vdW gave no result in the wider cell. Its run crashed, or ran out of time or memory.", "r2SCAN+rVV10": 27.4, "rev-vdW-DF2": 26.8, "optB88-vdW": 25.4}]}, {"quantity": "Griffith's toughness at its least, in MPa√m", "methods_and_checks": ["The work of separation is the energy to part the crystal at a cut, per unit area, and so is the sum of the two new faces' energies. The rigid one moves the two sides apart with no atom relaxed, and the traction is its slope with the opening. r²SCAN+rVV10 relaxed a member in VASP 6.6.1 (a patched build), and any other functional is a single point on its structures, strained to its own lattice but for HSE06 and r²SCAN+rVV10. On the cases calculated so far, the main method missed its check against published measurements, most of them taken from abstracts or at second hand: Griffith's toughness was off by 31% (0.18 MPa√m) at the median of 37 measured planes of brittle crystals, and too low in 25, and the order was right in 92% of the pairs whose measurements differ by over 30%. The plane of lowest toughness was one that is seen to cleave most readily in 36 of 47 crystals. "], "members": [{"member": "(0 0 0 1)", "r2SCAN+rVV10": 0.138}, {"member": "(1 0 -1 0)", "note": "From either of two starts, a single point for rev-vdW-DF2's value kept under half the moments of the state that it repeats, so it may be another magnetic state's. From either of two starts, a single point for optB88-vdW's value kept under half the moments of the state that it repeats, so it may be another magnetic state's. optB88-vdW gave no result in the wider cell. Its run crashed, or ran out of time or memory.", "r2SCAN+rVV10": 0.55}]}]}